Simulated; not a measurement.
{"property": "ideal shear strength", "host": "FeAl", "host_structure": "B2", "load": "shear on (1 1 0) along [1 -1 1]", "series": ["Ideal strengths of B2 FeAl", "The ideal strength of B2 crystals in shear on (1 1 0) along [1 -1 1]"], "definition": "The crystal's (1 1 0) planes, whose normal is z, are sheared evenly towards [1 -1 1], which is x, with its atoms and the other five stresses relaxed. The ideal strength is the first peak of the true stress against the engineering strain, along a path that keeps the cell's periodicity and the symmetry that the load leaves. It is an upper bound for a crystal with no defects, and real ones usually fail far below it.", "method": "r²SCAN, PBEsol and RPBE each relaxed the crystal and followed its own path, in VASP 6.6.1 (a patched build), in a cell of 2 atoms with 6,750 k-points and Methfessel–Paxton smearing of 0.2 eV. All values are from plane waves to 600 eV and the PAW datasets Fe_sv_GW and Al. Stresses were corrected for the basis's Pulay stress. An optimiser of ours relaxed whatever the load's symmetry leaves free, until what was left should change the stress by about 1% or 0.02 GPa, though a point, even the peak, can be some 6% high where the crystal is about to give way. The highest point was then nudged, within that symmetry, and relaxed again more tightly. A fall of under 2% or 0.12 GPa isn't counted as a peak. The peak is the highest calculated point, so its strain can be off by half a step, and its stress can be about 2% low. The runs had no spin. r²SCAN's path was tested near its highest stress, and further back if it was unstable there. The test took the phonons by finite displacements (Phonopy), at the 16 wavevectors of a supercell of 32 atoms with 160 k-points, and long waves in every direction from the elastic constants under that stress. It misses instabilities at other wavevectors, and any that has healed by that strain. Wavevectors are in the conventional cell's reciprocal vectors. There is no spin–orbit coupling, zero-point motion or temperature.", "known_errors": "On the cases calculated so far, the main method missed its check against published measurements, most of them taken from abstracts or at second hand: a crystal's lowest limit in shear differed from the stress at an indenter's first pop-in by 38% (1.9 GPa) at the median of 22 crystals, and was the higher in 12, and the order was right in 83% of the pairs whose measurements differ by over 30%. In a sample of cases, a finer k-mesh with less smearing moved most peaks by under 1%, but several metals' by up to 7%. Where a curve pauses, the mesh can also decide whether that pause counts as the first peak, and so change the value severalfold. Single points in a second code, our DFT code, on the same structures gave most peak stresses within 2%, and all over 1 GPa within 6%. A metal's first slope is less certain than its peak. ", "doubts": ["r²SCAN gives the unstrained FeAl moments of up to 0.84 μB, which lower it by 41 meV an atom. It isn't a ferromagnet, so that was taken as the functional's error, and its own atoms were given no moments.", "Some of these results are doubtful; see the notes after them."], "peak_stress_GPa": {"r2SCAN": 18.0, "PBEsol": 14.8, "RPBE": 13.3}, "agreement": "The methods span 4.7 GPa, or 31% of their mean size.", "strain_at_the_peak_percent": {"r2SCAN": 26.2, "PBEsol": 21.0, "RPBE": 22.1}, "how_the_path_ends": {"r2SCAN, PBEsol and RPBE": "The stress passes through a smooth peak."}, "earlier_instability": "In r²SCAN the path becomes unstable at about 7.0% strain and 6.36 GPa, which is 35% of its highest stress, by a soft phonon at q = (0.5, 0.5, 0). Beyond that the crystal would leave this path. It may fail there, or turn into a less symmetric form that carries more, which wasn't followed.", "peak_stress_over_modulus_under_this_load_r2SCAN": 0.196, "unstrained_crystal": {"space_group": "Pm-3m (221)", "conventional_cell_to_which_the_indices_refer": {"r2SCAN": {"a_ang": 2.84}, "PBEsol": {"a_ang": 2.842}, "RPBE": {"a_ang": 2.89}}, "modulus_under_this_load_from_the_elastic_constants_r2SCAN_GPa": 92, "the_same_from_a_parabola_through_the_path's_first_three_points_r2SCAN_GPa": 92, "structure_r2SCAN": {"cell_ang": [[1.64, 1.159, 2.008], [-1.64, -1.159, 2.008], [1.64, -2.319, 0.0]], "atoms_ang": ["Fe 0.000 0.000 0.000", "Al 0.820 -1.159 2.008"]}}, "path_r2SCAN": {"columns": ["strain_percent", "stress_GPa", "energy_meV_per_atom", "volume_change_percent", "strain_along_z_percent", "the_Fe–Fe_bond_that_stretches_most_ang"], "rows": ["0.0 | 0.0 | 0.0 | 0.0 | 0.0 | 2.84", "1.4 | 1.29 | 0.6 | 0.0 | 0.0 | 2.86", "3.5 | 3.21 | 4.0 | 0.0 | 0.1 | 2.891", "7.0 | 6.37 | 16.0 | 0.2 | 0.2 | 2.946", "10.5 | 9.44 | 35.8 | 0.5 | 0.6 | 3.005", "14.0 | 12.3 | 62.8 | 0.8 | 1.0 | 3.067", "17.5 | 14.7 | 96.2 | 1.3 | 1.6 | 3.131", "21.0 | 16.6 | 134.8 | 1.8 | 2.3 | 3.196", "24.5 | 17.9 | 177.5 | 2.3 | 2.9 | 3.261", "26.2 | 18.0 | 199.8 | 2.5 | 3.3 | 3.293", "27.1 | 17.8 | 210.6 | 2.6 | 3.4 | 3.311", "28.0 | 17.0 | 220.7 | 2.7 | 3.5 | 3.334"]}, "tests_of_stability_r2SCAN": {"columns": ["strain_percent", "lowest_phonon", "stiffness_of_the_softest_long_wave_GPa"], "rows": ["7.0 | 0.11i THz at q = (0.5, 0.5, 0) | 65.5", "10.5 | 2.56i THz at q = (0.5, 0.5, 0) | 60.8", "14.0 | 3.65i THz at q = (0.5, 0.5, 0) | 55.1", "24.5 | 6.01i THz at q = (0.5, 0.5, 0) | 17.1"]}, "path_PBEsol_strain_percent_and_stress_GPa": "0.0 0.0; 1.4 1.23; 3.5 3.07; 7.0 6.05; 10.5 8.82; 14.0 11.3; 17.5 13.3; 21.0 14.8; 22.8 14.6; 24.5 13.4", "path_RPBE_strain_percent_and_stress_GPa": "0.0 0.0; 1.4 1.09; 3.5 2.71; 7.0 5.34; 10.5 7.78; 14.0 9.98; 17.5 11.8; 21.0 13.2; 22.1 13.3; 22.8 13.3; 23.6 13.0; 24.5 12.3", "at_the_highest_stress_r2SCAN": {"space_group": "P-1 (2)", "stresses_xx_yy_zz_yz_xz_xy_GPa_tension_positive": [0.01, 0.01, 0.0, -0.03, 18.0, -0.01], "bonds_in_the_cell_with_their_lengths_unstrained_and_here_ang": ["1 Fe–Fe: 2.84 to 3.29", "1 Al–Al: 2.84 to 3.29", "2 Fe–Al: 2.46 to 2.65", "2 Fe–Al: 2.46 to 2.50", "2 Fe–Al: 2.46 to 2.45", "2 Fe–Al: 2.46 to 2.43", "1 Fe–Fe: 2.84 to 2.75", "1 Al–Al: 2.84 to 2.75", "1 Fe–Fe: 2.84 to 2.61", "1 Al–Al: 2.84 to 2.61"], "structure": {"cell_ang": [[2.228, 1.256, 2.074], [-1.174, -1.055, 2.074], [1.497, -2.311, 0.0]], "atoms_ang": ["Fe 0.000 0.000 0.000", "Al 1.276 -1.055 2.074"]}}, "notes_on_the_results": {"doubts": ["At the highest stress, r²SCAN has a state with moments of up to 1.82 μB that is 262.3 meV an atom lower. On the same structure its stress is about 1.9 GPa, against 18.0 without spin."]}, "run_times": ["r²SCAN relaxation of the crystal, in VASP (2 atoms): 141 s on 16 vCPUs (AMD EPYC).", "r²SCAN relaxations along the path, in VASP, 3 runs (2 atoms): 1,279 to 1,424 s each on 16 vCPUs (AMD EPYC).", "r²SCAN single point at the peak, and a trial of moments, in VASP (2 atoms): 692 s on 16 vCPUs (AMD EPYC).", "r²SCAN phonons and stiffness of the unstrained crystal, in VASP (32 atoms): 2,928 s on 32 vCPUs (AMD EPYC).", "r²SCAN phonons and stiffness of the strained crystal, in VASP, 4 runs (32 atoms): 22,187 to 35,724 s each on 32 vCPUs (AMD EPYC).", "PBEsol relaxation of the crystal, in VASP (2 atoms): 16 s on 16 vCPUs (Intel Xeon).", "PBEsol relaxations along the path, in VASP, 2 runs (2 atoms): 622 to 1,302 s each on 16 vCPUs (AMD EPYC, Intel Xeon).", "RPBE relaxation of the crystal, in VASP (2 atoms): 35 s on 16 vCPUs (AMD EPYC).", "RPBE relaxations along the path, in VASP (2 atoms): 1,353 s on 16 vCPUs (AMD EPYC)."]}